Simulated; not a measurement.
{"property": "how strain changes a point defect's energies", "host": "wurtzite ZnO", "formula": "ZnO", "defect": "Ga on a site of Zn", "symbol": "Ga_Zn", "method": "Plane-wave PAW DFT, in a supercell of 140 sites with one k-point away from Γ, Gaussian smearing of 0.01 eV and no symmetry, at 0 K and without vibrations, dispersion or spin–orbit coupling. Each charge starts from its own lowest site, structure and spin, which a search of many sites, rebonded shapes and random moves had found in r²SCAN and HSE06, without strain and with an older build. HSE06 relaxed the atoms to 0.005 eV/Å without strain, and to 0.01 at each strain of the series. DD-r²SCAN and r²SCAN each moved the atoms again, without strain. Each method has its own lattice and elastic constants, and its cutoff's middle is 510 eV in HSE06, 570 eV in DD-r²SCAN and 570 eV in r²SCAN. DD-r²SCAN is a dielectric-dependent global hybrid on r²SCAN, whose 23.1% of exact exchange is the inverse of r²SCAN's optical permittivity. Each relaxed cell was searched for lower electronic states. A strained one starts from the unstrained structure and magnetic order, so another form may come lower under strain. Dipoles come from the stress less the perfect supercell's, averaged over the defect's own symmetry. Charged formation energies have Kumagai and Oba's correction, with r²SCAN's static permittivity and its slope in the strain. Their dipoles take the band edge's own slope, in place of the program's estimated offset.", "known_error": "Against measurements, and as a share of their mean size, HSE06 missed the volumes of 12 dopants in Si, Ge, GaAs and diamond by 20% on average, the pressure shifts of 16 levels in Si, Ge, GaAs and InP by 19%, and the traceless dipoles of 6 defects in Si and diamond by 26%, with every clear sign right. Most of those levels' shifts are largely the band's own. No other host was checked, and so no oxide or nitride.", "definitions": "Strain and stress are positive in tension. The conventional cell's a lies along x and its b in the plane of x and y, and tensors are listed as xx, yy, zz, yz, xz and xy. The elastic dipole is minus the formation energy's slope in the strain, with the atoms' chemical potentials fixed. The relaxation volume is that energy's slope in the pressure, where 1 Å³ is 6.24 meV/GPa. It's the crystal's change of volume at a fixed number of sites. An atom's listed neighbours are only its nearest, and may leave out bonds that are over about a tenth longer. A charged defect's values depend on where its electrons go, and have the Fermi level tied to the valence band's top unless they name the conduction band. Where a strain splits either edge, dipoles and slopes take its mean, while the series takes the highest valence state and the lowest conduction one. Under biaxial strain the crystal is a film on the named plane with a free face, and under uniaxial stress a bar along the named direction with free sides, both by linear elasticity. The values hold only for the printed form and its copies under the host's symmetry. Any form on an unlike site or along an unlike bond (basal instead of along c, or the reverse) wasn't strained, though it can lie close in energy and have slopes of the other sign.", "notes": [], "host_crystal": {"space_group": "P6_3mc", "a_b_c_Å": {"HSE06": [3.249, 3.249, 5.221], "DD-r²SCAN": [3.226, 3.226, 5.176], "r²SCAN": [3.236, 3.236, 5.211]}, "volume_per_atom_Å3": {"HSE06": 11.94, "DD-r²SCAN": 11.66, "r²SCAN": 11.81}, "bulk_modulus_GPa": {"HSE06": 145, "DD-r²SCAN": 158, "r²SCAN": 150}, "elastic_constants_in_HSE06_GPa": {"C11": 213, "C12": 121, "C13": 105, "C33": 219, "C44": 43, "C66": 46}, "band_gap_eV": {"HSE06": 2.52, "DD-r²SCAN": 3.41, "r²SCAN": 1.26}, "gap_under_pressure_meV_per_GPa": {"HSE06": 16.1, "DD-r²SCAN": 15.4, "r²SCAN": 10.3}, "dipole_to_add_per_unit_charge_for_the_conduction_band_in_HSE06_eV": [1.6, 1.6, 3.6, 0.0, 0.0, 0.0]}, "states": [{"charge": 1, "net_spin_μB": 0, "structure_in_HSE06": {"point_group_within_0.1_Å": "3m", "in_words": "One Ga has 4 O at 1.87 Å, and lies on a site of Zn, which in the perfect crystal has 4 neighbours at a mean 1.98 Å.", "nearest_atoms_Å": ["Ga 0.00 0.00 0.00", "O 1.53 -0.89 -0.59", "O -1.53 -0.89 -0.59", "O 0.00 1.77 -0.59", "O 0.00 0.00 1.87"]}, "Bader_charges_and_volumes_in_HSE06": "Ga +1.93 e and 8.6 Å³; the perfect host's O -1.31 e and 13.4 Å³; the perfect host's Zn +1.31 e and 10.4 Å³", "elastic_dipole_eV": {"HSE06": [1.2, 1.2, 0.1, 0.0, 0.0, 0.0], "DD-r²SCAN": [1.2, 1.2, 0.2, 0.0, 0.0, 0.0], "r²SCAN": [1.8, 1.8, 0.8, 0.0, 0.0, 0.0]}, "relaxation_volume_Å3": {"HSE06": 0.9, "DD-r²SCAN": 0.9, "r²SCAN": 1.5}, "relaxation_volume_with_the_Fermi_level_at_the_conduction_band_Å3": {"HSE06": 3.5, "DD-r²SCAN": 3.4, "r²SCAN": 3.2}, "slopes_of_the_formation_energy": {"meV_per_%_of_biaxial_strain": {"(0 0 1)": {"HSE06": -23, "DD-r²SCAN": -23, "r²SCAN": -27}}, "meV_per_%_of_strain_under_uniaxial_stress": {"[1 0 0]": {"HSE06": -7, "DD-r²SCAN": -6, "r²SCAN": -7}}}}], "agreement_of_the_methods": "Each of the defect's volumes and slopes has 3 methods. Of the 3 that aren't close to zero, they agree on every sign, and their range is a median 17% of the largest size.", "series_in_HSE06": {"hydrostatic_pressure": {"volume_change_%": [-1.5, 0.0, 1.5], "pressure_GPa": [2.25, 0.0, -2.1], "band_gap_eV": [2.559, 2.524, 2.489], "charge_+1": {"change_in_formation_energy_meV": [12, 0, -12], "the_same_at_the_conduction_band_meV": [47, 0, -47], "mean_distance_from_Ga_to_its_4_nearest_O_Å": [1.861, 1.868, 1.874]}}, "biaxial_strain_on_(0 0 1)": {"strain_%": [-2.0, -1.0, 0.0, 1.0, 2.0], "stress_GPa": [-4.88, -2.39, 0.0, 2.27, 4.43], "volume_change_per_unit_strain": 1.04, "band_gap_eV": [2.508, 2.519, 2.524, 2.523, 2.516], "rise_of_the_valence_top_beyond_its_mean_slope_meV": [2, 1, 0, 1, 3], "charge_+1": {"change_in_formation_energy_meV": [50, 24, 0, -23, -44], "the_same_at_the_conduction_band_meV": [34, 19, 0, -24, -52], "mean_distance_from_Ga_to_its_4_nearest_O_Å": [1.858, 1.863, 1.868, 1.873, 1.878]}}, "uniaxial_stress_along_[1 0 0]": {"strain_%": [-1.0, 0.0, 1.0], "stress_GPa": [-1.33, 0.0, 1.3], "volume_change_per_unit_strain": 0.29, "band_gap_eV": [2.506, 2.524, 2.507], "rise_of_the_valence_top_beyond_its_mean_slope_meV": [17, 0, 16], "charge_+1": {"change_in_formation_energy_meV": [24, 0, 10], "the_same_at_the_conduction_band_meV": [6, 0, -7], "mean_distance_from_Ga_to_its_4_nearest_O_Å": [1.866, 1.868, 1.869]}}}, "run_times": ["HSE06 relaxation and search for lower states of the perfect supercell, in the DFT code (140 atoms): 24 s on one H200.", "HSE06 relaxation and search for lower states, in the DFT code (140 atoms): 42 s on one H100.", "HSE06 relaxations and searches for lower states under strain of the perfect supercell, in the DFT code (140 atoms): 40 s on one H100.", "HSE06 relaxations and searches for lower states under strain of the perfect supercell, in the DFT code, 2 runs (140 atoms): 40 to 72 s each on one H200.", "HSE06 relaxations and searches for lower states under strain, in the DFT code (140 atoms): 219 s on one H100.", "DD-r²SCAN relaxation and search for lower states of the perfect supercell, in the DFT code (140 atoms): 31 s on one H200.", "DD-r²SCAN relaxation and search for lower states, in the DFT code (140 atoms): 57 s on one H100.", "r²SCAN relaxation and search for lower states of the perfect supercell, in the DFT code (140 atoms): 112 s on 8 vCPUs (AMD EPYC).", "r²SCAN relaxation and search for lower states, in the DFT code (140 atoms): 144 s on 8 vCPUs (Intel Xeon)."]}